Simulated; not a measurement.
{"series": "Adsorption of the hydrides of Si, P, S and Cl on β-Si₃N₄(0001) with 6.0 Si–H and 6.0 NH per nm², beyond DFT", "what_changes": "the element", "about": "These values are gathered from the members' own records, and the series may have further members that aren't given here. A pair of members is compared in the methods that have both. The methods disagree on it if two put it in opposite orders, each by more than any stated margin, and it's otherwise too close to tell if one is within that margin. Signs are counted likewise. A percentage is null where the mean size is within the margin. Agreement between methods doesn't show that they're right.", "quantities": [{"quantity": "adsorption energy, in eV", "methods_and_checks": ["Plane-wave PAW DFT, with one adsorbate in a periodic slab's cell. A learned potential proposed the poses, r²SCAN+rVV10 relaxed the best, and the other functionals took its lowest structure, which they relaxed again on metals and left as it was elsewhere, so another form may be lower in them. Each value is for the lowest structure found in which the adsorbate stays whole, counted from the clean slab and the free adsorbate, and is negative for binding. A member that reacted in every start, or in effect in its lowest structure, is missing. Reactions weren't searched for and no barrier was calculated, so a member with no remark on a lower product may be only metastable too. Members can also differ in their cell, as each one's coverage shows, and unlike surfaces in their slab's thickness and in how fully they're ended. The methods beyond DFT are single points on r²SCAN+rVV10's structures. The RPA takes the whole slab and PBEsol's orbitals, and rSE adds renormalised single excitations. A CCSD(T)-corrected value is RPA+rSE's on the slab, or failing that r²SCAN+rVV10's, plus CCSD(T)'s difference from it on a capped cluster."], "members": [{"member": "SiH4", "note": "0.7 per nm²; no bond to the surface; in r²SCAN+rVV10 its class is unchecked against measurements; in CCSD(T) its class is unchecked against measurements", "CCSD(T)-corrected": -0.2, "RPA+rSE": -0.21, "RPA": -0.14, "r²SCAN+rVV10": -0.22, "rev-vdW-DF2": -0.21, "RPBE-D3": -0.25, "HSE06-D3": -0.31, "ωB97M-V": -0.27}, {"member": "H2S", "note": "0.7 per nm²; no bond to the surface; in r²SCAN+rVV10 its class is unchecked against measurements; in CCSD(T) its class is unchecked against measurements", "CCSD(T)-corrected": -0.25, "RPA+rSE": -0.25, "RPA": -0.19, "r²SCAN+rVV10": -0.27, "rev-vdW-DF2": -0.25, "RPBE-D3": -0.29, "HSE06-D3": -0.33, "ωB97M-V": -0.29}, {"member": "HCl", "note": "0.7 per nm²; hydrogen-bonded; in r²SCAN+rVV10 its class is unchecked against measurements; in CCSD(T) its class is unchecked against measurements", "CCSD(T)-corrected": -0.26, "RPA+rSE": -0.27, "RPA": -0.2, "r²SCAN+rVV10": -0.34, "rev-vdW-DF2": -0.33, "RPBE-D3": -0.35, "HSE06-D3": -0.36, "ωB97M-V": -0.27}], "agreement": {"margin": 0.05, "all methods": {"on_each_member's_sign": {"agree": 3, "disagree": 0}, "on_each_pair's_order": {"agree": 0, "disagree": 0, "too_close_to_tell": 3}}, "RPA+rSE against CCSD(T)-corrected": {"on_each_member's_sign": {"agree": 3, "disagree": 0}, "on_each_pair's_order": {"agree": 1, "disagree": 0, "too_close_to_tell": 2}, "mean_difference": -0.00667, "mean_absolute_difference_as_percent_of_the_mean_size": 2.8, "mean_absolute_difference_in_changes_between_members_as_percent_of_their_mean_size": null}, "RPA against CCSD(T)-corrected": {"on_each_member's_sign": {"agree": 3, "disagree": 0}, "on_each_pair's_order": {"agree": 1, "disagree": 0, "too_close_to_tell": 2}, "mean_difference": 0.06, "mean_absolute_difference_as_percent_of_the_mean_size": 25.4, "mean_absolute_difference_in_changes_between_members_as_percent_of_their_mean_size": null}, "r²SCAN+rVV10 against CCSD(T)-corrected": {"on_each_member's_sign": {"agree": 3, "disagree": 0}, "on_each_pair's_order": {"agree": 1, "disagree": 0, "too_close_to_tell": 2}, "mean_difference": -0.04, "mean_absolute_difference_as_percent_of_the_mean_size": 16.9, "mean_absolute_difference_in_changes_between_members_as_percent_of_their_mean_size": null}, "rev-vdW-DF2 against CCSD(T)-corrected": {"on_each_member's_sign": {"agree": 3, "disagree": 0}, "on_each_pair's_order": {"agree": 1, "disagree": 0, "too_close_to_tell": 2}, "mean_difference": -0.0267, "mean_absolute_difference_as_percent_of_the_mean_size": 11.3, "mean_absolute_difference_in_changes_between_members_as_percent_of_their_mean_size": null}, "RPBE-D3 against CCSD(T)-corrected": {"on_each_member's_sign": {"agree": 3, "disagree": 0}, "on_each_pair's_order": {"agree": 1, "disagree": 0, "too_close_to_tell": 2}, "mean_difference": -0.06, "mean_absolute_difference_as_percent_of_the_mean_size": 25.4, "mean_absolute_difference_in_changes_between_members_as_percent_of_their_mean_size": null}, "HSE06-D3 against CCSD(T)-corrected": {"on_each_member's_sign": {"agree": 3, "disagree": 0}, "on_each_pair's_order": {"agree": 0, "disagree": 0, "too_close_to_tell": 3}, "mean_difference": -0.0967, "mean_absolute_difference_as_percent_of_the_mean_size": 40.8, "mean_absolute_difference_in_changes_between_members_as_percent_of_their_mean_size": null}, "ωB97M-V against CCSD(T)-corrected": {"on_each_member's_sign": {"agree": 3, "disagree": 0}, "on_each_pair's_order": {"agree": 0, "disagree": 0, "too_close_to_tell": 3}, "mean_difference": -0.04, "mean_absolute_difference_as_percent_of_the_mean_size": 16.9, "mean_absolute_difference_in_changes_between_members_as_percent_of_their_mean_size": null}}}]}